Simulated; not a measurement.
{"material": "P4₁32 Nb₃Al₂C(110) on F-43m InP(110)", "family": "metals on semiconductors and insulators", "design": {"substrate": "InP", "film": "Nb3Al2C", "fit": 1}, "method": "One abrupt interface between two stoichiometric slabs in vacuum, at 0 K, with the film strained to the substrate. Indices are on the axes of each space group's standard setting. Each crystal was relaxed beforehand in r²SCAN+rVV10 in VASP. The learned potential PET-MAD ranked its faces and endings, and with D3 chose the arrangement, and but for magnetic metals and some other magnets set the film's thinning and inner displacements and each slab's far face, which DFT holds as they are. r²SCAN+rVV10 in our DFT code (PAW, 480 eV, dipole correction) relaxed up to 6 Å on each side of the interface, and the same atoms of each slab alone, for up to three pairs of endings. The values are those of the pair with the highest work of separation less the cost of its two cuts, which is the potential's less what the bare slabs gain in DFT. Band edges are those of the unstrained bulk crystals in HSE06, plus any spin–orbit shift from r²SCAN in VASP, lined up by the atoms' potentials in each slab's middle, and followed to the interface along any field there.", "check_against_measurements": {"summary": "The barriers were compared with published measurements on 249 pairs, whatever face was measured and with a pair's two barriers related by its measured gap, and were 0.45 eV off for electrons and 0.53 for holes (root mean square), with the largest misses on wide gaps. Their differences between two substrates under one metal beat predicting none, though for electrons only narrowly without the gaps of over 5 eV, but those between two metals on one substrate didn't: they were 0.44 eV off against 0.38, though 70% of those measured at 0.2 eV or more had the right sign. The works were compared with those of 62 pairs, mostly from liquid drops on ceramics or glass and then raised by 28% (the median by which the solid metals' calculated surface energies exceed their liquids' measured surface tensions), and were 0.76 J/m² too high on average, most of all on nitrides, SiC and diamond, and their differences were worse than predicting none (1.04 against 0.54 J/m²). The dipole is unchecked. Where two metals' barriers were calculated to differ by 0.65 eV or more, the measured difference was typically a third of that, so a ranking of metals is the calculation's, and may not hold in real contacts. The 25 electron barriers that were calculated at 0.6 eV or less, with 1.5 eV or more for holes, were 0.5 eV too low on average. About a fifth of the library was added after this comparison: most of its magnets, ordered alloys and semimetals, every crystal of over 24 atoms, and those with Pr, Nd or a noble gas. Eleven electron barriers with those metals, seven of them Cr's, were then 0.77 eV off, or 0.43 without Cr on BN, which was 2.2 eV too low. Three more were stopped unfinished.", "properties": {"electron barrier": {"bar": "missed, with an error in a change of substrate of 0.63 eV, against a bar of 0.40 and 1.31 for predicting no change", "least_change_taken_as_resolved": "0.65 eV"}, "hole barrier": {"bar": "missed, with an error in a change of substrate of 0.80 eV, against a bar of 0.40 and 1.71 for predicting no change", "least_change_taken_as_resolved": "0.8 eV"}}, "failed": {"a barrier's change between two metals on one substrate": "an error of 0.44 eV, against a bar of 0.40 and 0.38 for predicting no change", "work of separation": "an error in a change of 1.04 J/m², against a bar of 0.45 and 0.54 for predicting no change"}}, "known_limit": "Against measurements of liquid metals on crystals with a gap, this method's works of separation did worse than predicting no change. They are those of ideal, clean faces, and can be many times the measured ones, above all on diamond, SiC and nitrides. Our DFT code often warns that a k-mesh, which is shifted off Γ, lacks the crystal's symmetry. For 107 bulk crystals with that warning, the HSE06 gaps were within 0.1 eV of VASP's. Its effect on the slabs is untested.", "warnings": ["Nothing tests how far the two crystals would react in time, or whether this interface could be grown. Other faces, endings or oxygen contents can give very different values."], "caution": "Some of these results are doubtful; see the notes after them.", "substrate": {"formula": "InP", "space_group": "F-43m", "lattice_lengths_A": [5.886, 5.886, 5.886], "face": "(110)", "cells_in_the_ending": 1, "outer_planes_before_relaxing": "InP, InP at 2.1 Å", "on_the_relaxed_bare_face": "each element's outermost atom lies at a depth of 0.0 Å for P and 0.7 Å for In", "hse06_gap_eV": 1.38, "r2scan_rvv10_gap_without_spin_orbit_coupling_eV": 1.06, "spin_orbit_coupling_included": true, "bare_ionisation_energy_eV": 5.61, "bare_electron_affinity_eV": 4.23}, "film": {"formula": "Nb3Al2C", "space_group": "P4_132", "lattice_lengths_A": [7.081, 7.081, 7.081], "face": "(110)", "cells_in_the_ending": 1, "outer_planes_before_relaxing": "Nb₂Al₂, Al₂C at 0.8 Å, Nb₂ at 1.3 Å, Nb at 1.7 Å", "on_the_relaxed_bare_face": "each element's outermost atom lies at a depth of 0.0 Å for Al, 0.0 Å for Nb and 1.1 Å for C", "note": "The lattice lengths are the unstrained crystal's, and the bare levels the strained film's.", "bare_work_function_eV": 4.13}, "fit": "1 cell of Nb₃Al₂C(110) on 3 of InP(110), with [001] along [1-1-2], in 73.5 Å² and 138 atoms; the film is strained by +1.8% and +1.8% in the plane and −0.9% along its normal", "values": {"electron_barrier_eV": 0.45, "hole_barrier_eV": 0.93, "work_of_separation_J_per_m2": 2.08, "shortest_distance_across_A": 2.28, "interface_dipole_eV": -0.55}, "standard_errors": {}, "definitions": {"electron_barrier_eV": "The substrate's conduction edge less the Fermi level.", "hole_barrier_eV": "The Fermi level less the substrate's valence edge.", "work_of_separation_J_per_m2": "The energy to part the interface into two relaxed slabs, with the film still strained.", "shortest_distance_across_A": "The shortest distance between an atom of the substrate and one of the film.", "interface_dipole_eV": "How far joining raises the film's levels against the substrate's, from where a common vacuum level puts them."}, "search": ["the learned potential PET-MAD, with D3's dispersion, relaxed 48 placings of 3 pairs of endings, and has a work of separation of 2.17 J/m² for this one", "InP ends, before relaxing and in one cell of its face, in InP, InP at 2.1 Å", "Nb₃Al₂C ends, before relaxing and in one cell of its face, in Nb₂Al₂, Al₂C at 0.8 Å, Nb₂ at 1.3 Å, Nb at 1.7 Å", "Nb₃Al₂C is chiral, and the search may have laid it in either hand"], "other_endings": ["in the same DFT with Nb₃Al₂C ending in Nb₂Al₂, Nb₂Al₂ at 1.0 Å, Al₂C at 1.8 Å, Nb₂ at 2.2 Å, which ranks 0.17 J/m² behind: electron barrier 0.33 eV, hole barrier 1.05 eV, dipole −0.55 eV and work of separation 2.08 J/m², with a bare work function of 4.01 eV for Nb₃Al₂C and Al–P nearest across (its joined cell's furthest atom, of In, moved 1.56 Å; less sure, for a rearranged joined cell and the start of a reaction or of mixing)", "in the same DFT with Nb₃Al₂C ending in Al₂C, Nb₂ at 0.4 Å, Nb at 0.8 Å, Nb₂C₂ at 1.3 Å, which ranks 0.32 J/m² behind: electron barrier 0.38 eV, hole barrier 1.00 eV, dipole −0.29 eV and work of separation 1.93 J/m², with a bare work function of 4.32 eV for Nb₃Al₂C and Al–P nearest across (its joined cell's furthest atom, of P, moved 1.76 Å; less sure, for a rearranged joined cell)"], "bonding": "shortest distance across 2.28 Å (C–In, the film's atom first); contacts within 1.17 times their covalent radii and 0.7 Å of both atoms' shortest: C–In 1.4 per nm² at 2.28 Å, Al–P 4.1 per nm² at 2.37–2.47 Å, Nb–P 8.2 per nm² at 2.49–2.82 Å, Al–In 2.7 per nm² at 2.77–2.96 Å, Nb–In 5.4 per nm² at 2.78–3.35 Å", "structure": {"cell_A": [[4.162, 5.886, 0.0], [-8.324, 5.886, 0.0], [0.0, 0.0, 50.4]], "symbols": "In P In P In P In P In P In P In P In P In P In P In P In P In P In P In P In P In P In P In P In P In P In P In P In P In P In P In P In P In P In P In P In P In P Nb Nb Al Al Al Al C Nb Nb Nb Nb Nb C C Nb Nb Nb Al Al C Al Al Nb Nb Nb Nb Al Al Al Al C Nb Nb Nb Nb Nb C C Nb Nb Nb Al Al C Al Al Nb Nb Nb Nb Al Al Al Al C Nb Nb Nb Nb Nb C C Nb Nb Nb Al Al C Al Al Nb Nb", "substrate_atoms": 66, "positions_from_the_learned_potential_A": [[-4.16, 5.47, 7.68], [-2.08, 10.12, 7.02], [-2.08, 8.82, 9.24], [-4.16, 7.35, 9.34], [-4.16, 5.87, 11.44], [-2.08, 10.27, 11.38], [-2.08, 8.83, 13.48], [-4.16, 7.36, 13.48], [-4.16, 5.89, 15.56], [-2.08, 10.3, 15.56], [-2.08, 8.83, 17.64], [-4.16, 7.36, 17.64], [-4.16, 5.89, 19.73], [-2.08, 10.3, 19.73], [-2.08, 8.83, 21.81], [-4.16, 7.36, 21.81], [-4.2, 5.93, 23.95], [-2.09, 10.3, 23.87], [-2.1, 8.7, 25.83], [-4.25, 7.39, 26.11], [-4.09, 5.93, 28.19], [-1.85, 10.08, 27.93], [-4.16, 11.35, 7.68], [2.08, 4.23, 7.02], [-6.24, 8.82, 9.24], [0.0, 1.47, 9.34], [-4.16, 11.75, 11.44], [2.08, 4.38, 11.38], [2.08, 2.94, 13.48], [0.0, 1.47, 13.48], [0.0, 0.0, 15.56], [2.08, 4.41, 15.56], [2.08, 2.94, 17.64], [0.0, 1.47, 17.64], [0.0, 0.0, 19.73], [2.08, 4.41, 19.73], [2.08, 2.94, 21.81], [0.0, 1.47, 21.81], [4.13, 5.86, 23.82], [2.12, 4.33, 23.99], [2.13, 3.26, 26.45], [0.14, 1.6, 25.77], [3.91, 5.79, 27.57], [0.75, 2.35, 29.09], [-0.0, 5.47, 7.68], [-2.08, 4.23, 7.02], [-2.08, 2.93, 9.24], [0.0, 7.35, 9.34], [0.0, 5.87, 11.44], [-2.08, 4.38, 11.38], [-2.08, 2.94, 13.48], [-0.0, 7.36, 13.48], [0.0, 5.89, 15.56], [-2.08, 4.41, 15.56], [-2.08, 2.94, 17.64], [-0.0, 7.36, 17.64], [0.0, 5.89, 19.73], [-2.08, 4.41, 19.73], [-2.08, 2.94, 21.81], [-0.0, 7.36, 21.81], [0.05, 5.78, 23.78], [-2.12, 4.43, 23.91], [-2.1, 2.86, 25.92], [-0.0, 7.27, 25.81], [0.18, 5.62, 27.71], [-2.06, 4.22, 28.18], [1.44, 3.64, 43.37], [-1.37, 2.97, 43.38], [-4.95, 7.42, 43.35], [-3.3, 5.07, 43.35], [-7.58, 6.85, 42.85], [-0.68, 5.63, 42.84], [-2.04, 9.18, 42.21], [-4.13, 9.91, 42.16], [0.04, 8.46, 42.16], [2.11, 6.24, 41.89], [-5.47, 5.19, 41.6], [-2.78, 7.29, 41.6], [2.07, 4.02, 41.45], [-1.99, 2.57, 41.46], [0.04, 3.3, 40.95], [-2.74, 4.51, 40.58], [-5.5, 7.97, 40.58], [-0.35, 6.24, 40.25], [-7.89, 6.24, 40.25], [-4.13, 6.24, 40.2], [-0.78, 8.76, 39.5], [-3.31, 9.61, 39.5], [-2.07, 1.85, 39.39], [2.14, 4.75, 39.39], [-2.72, 6.76, 38.59], [-5.53, 5.73, 38.59], [-0.77, 4.35, 38.45], [0.86, 2.24, 38.45], [-3.3, 3.94, 37.75], [-4.94, 8.55, 37.75], [2.12, 6.24, 37.73], [0.04, 6.99, 37.34], [-4.12, 11.38, 37.33], [-2.04, 9.19, 36.94], [-1.37, 2.09, 36.51], [1.44, 4.51, 36.5], [-2.04, 6.98, 36.51], [-6.2, 5.51, 36.51], [-4.12, 6.24, 36.07], [-6.89, 7.47, 35.67], [-1.36, 5.01, 35.68], [-4.49, 9.2, 35.26], [-3.76, 3.29, 35.26], [0.04, 3.3, 35.28], [3.39, 5.83, 34.58], [0.86, 6.67, 34.57], [-6.18, 4.79, 34.42], [-2.04, 7.69, 34.42], [1.46, 3.81, 33.67], [-1.38, 2.81, 33.64], [-4.93, 7.3, 33.49], [-3.31, 5.19, 33.48], [-7.45, 6.89, 32.84], [-0.79, 5.62, 32.82], [-2.02, 9.17, 32.8], [-4.12, 9.91, 32.38], [0.07, 8.45, 32.35], [2.13, 6.24, 32.01], [-5.58, 4.97, 31.52], [-2.65, 7.52, 31.46], [2.14, 4.03, 31.59], [-2.0, 2.58, 31.51], [0.05, 3.37, 31.25], [-2.68, 4.59, 30.72], [-5.58, 7.87, 30.75], [-0.26, 6.24, 30.39], [-7.98, 6.21, 30.41], [-4.14, 6.26, 30.46], [-0.7, 8.74, 29.59], [-3.44, 9.52, 29.65], [-1.99, 1.87, 29.54], [2.23, 4.58, 29.5]], "relaxed_positions_A": [[-4.16, 5.47, 7.68], [-2.08, 10.12, 7.02], [-2.08, 8.82, 9.24], [-4.16, 7.35, 9.34], [-4.16, 5.87, 11.44], [-2.08, 10.27, 11.38], [-2.08, 8.83, 13.48], [-4.16, 7.36, 13.48], [-4.16, 5.89, 15.56], [-2.08, 10.3, 15.56], [-2.08, 8.83, 17.64], [-4.16, 7.36, 17.64], [-4.16, 5.89, 19.73], [-2.08, 10.3, 19.73], [-2.08, 8.83, 21.81], [-4.16, 7.36, 21.81], [-4.2, 5.93, 23.95], [-2.09, 10.3, 23.88], [-2.09, 8.71, 25.86], [-4.24, 7.38, 26.1], [-4.13, 5.94, 28.2], [-1.82, 10.04, 27.99], [-4.16, 11.35, 7.68], [2.08, 4.23, 7.02], [-6.24, 8.82, 9.24], [0.0, 1.47, 9.34], [-4.16, 11.75, 11.44], [2.08, 4.38, 11.38], [2.08, 2.94, 13.48], [0.0, 1.47, 13.48], [0.0, 0.0, 15.56], [2.08, 4.41, 15.56], [2.08, 2.94, 17.64], [0.0, 1.47, 17.64], [0.0, 0.0, 19.73], [2.08, 4.41, 19.73], [2.08, 2.94, 21.81], [0.0, 1.47, 21.81], [4.13, 5.86, 23.82], [2.12, 4.32, 23.98], [2.14, 3.24, 26.45], [0.12, 1.6, 25.77], [3.78, 5.87, 27.58], [0.78, 2.38, 29.09], [-0.0, 5.47, 7.68], [-2.08, 4.23, 7.02], [-2.08, 2.93, 9.24], [0.0, 7.35, 9.34], [0.0, 5.87, 11.44], [-2.08, 4.38, 11.38], [-2.08, 2.94, 13.48], [0.0, 7.36, 13.48], [0.0, 5.89, 15.56], [-2.08, 4.41, 15.56], [-2.08, 2.94, 17.64], [0.0, 7.36, 17.64], [0.0, 5.89, 19.73], [-2.08, 4.41, 19.73], [-2.08, 2.94, 21.81], [0.0, 7.36, 21.81], [0.05, 5.78, 23.79], [-2.12, 4.42, 23.91], [-2.13, 2.86, 25.93], [-0.02, 7.25, 25.83], [0.15, 5.6, 27.73], [-2.11, 4.2, 28.19], [1.45, 3.65, 43.4], [-1.36, 2.98, 43.41], [-4.93, 7.43, 43.37], [-3.29, 5.08, 43.38], [-7.56, 6.86, 42.88], [-0.67, 5.64, 42.87], [-2.03, 9.2, 42.24], [-4.11, 9.93, 42.18], [0.06, 8.47, 42.19], [2.13, 6.25, 41.92], [-5.45, 5.2, 41.63], [-2.77, 7.3, 41.63], [2.09, 4.03, 41.48], [-1.98, 2.58, 41.48], [0.05, 3.31, 40.98], [-2.73, 4.53, 40.61], [-5.49, 7.98, 40.6], [-0.34, 6.25, 40.28], [-7.88, 6.26, 40.28], [-4.11, 6.25, 40.23], [-0.76, 8.77, 39.53], [-3.29, 9.62, 39.53], [-2.05, 1.86, 39.42], [2.16, 4.77, 39.41], [-2.7, 6.77, 38.62], [-5.52, 5.74, 38.62], [-0.76, 4.37, 38.48], [0.87, 2.26, 38.48], [-3.28, 3.95, 37.78], [-4.93, 8.56, 37.78], [2.14, 6.25, 37.76], [0.06, 7.0, 37.37], [-4.11, 11.39, 37.36], [-2.02, 9.2, 36.97], [-1.35, 2.1, 36.53], [1.46, 4.52, 36.53], [-2.03, 6.99, 36.53], [-6.18, 5.52, 36.53], [-4.1, 6.25, 36.1], [-6.87, 7.49, 35.7], [-1.34, 5.02, 35.71], [-4.47, 9.21, 35.29], [-3.74, 3.3, 35.29], [0.05, 3.31, 35.31], [3.4, 5.84, 34.6], [0.87, 6.67, 34.59], [-6.18, 4.8, 34.44], [-2.02, 7.71, 34.44], [1.48, 3.8, 33.68], [-1.37, 2.83, 33.67], [-4.91, 7.31, 33.52], [-3.3, 5.19, 33.52], [-7.44, 6.89, 32.86], [-0.79, 5.64, 32.84], [-2.01, 9.19, 32.81], [-4.12, 9.93, 32.37], [0.08, 8.46, 32.38], [2.15, 6.26, 32.02], [-5.55, 4.97, 31.51], [-2.63, 7.51, 31.5], [2.16, 4.04, 31.59], [-2.01, 2.59, 31.56], [0.07, 3.37, 31.26], [-2.68, 4.6, 30.76], [-5.55, 7.88, 30.77], [-0.23, 6.22, 30.41], [-7.94, 6.22, 30.42], [-4.11, 6.27, 30.46], [-0.66, 8.7, 29.61], [-3.47, 9.52, 29.62], [-1.96, 1.95, 29.57], [2.21, 4.61, 29.5]], "largest_force_eV_per_A": 0.064}, "notes_on_the_results": {"warnings": ["The joined cell has rearranged, moving an atom of P in InP by 2.6 Å, and another search could end elsewhere."]}, "run_times": ["structure search with the learned potential PET-MAD and D3 (138 atoms): 281 s on 16 vCPUs (Intel Xeon).", "r²SCAN+rVV10 potentials and edges of a bulk crystal in our DFT code (2 atoms): 13 s on 16 vCPUs (Intel Xeon).", "HSE06 band edges of a bulk crystal in our DFT code (2 atoms): 19 s on 16 vCPUs (Intel Xeon).", "r²SCAN+rVV10 relaxation of a slab in our DFT code, 7 runs (66 to 138 atoms): 37 to 225 s each on 16 vCPUs (AMD EPYC).", "r²SCAN+rVV10 single point of a slab in our DFT code, 3 runs (138 atoms): 184 to 198 s each on 60 vCPUs (AMD EPYC, Intel Xeon).", "r²SCAN+rVV10 single point of a slab in our DFT code, 4 runs (66 to 72 atoms): 73 to 104 s each on 16 vCPUs (AMD EPYC)."]}